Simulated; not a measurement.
{"material": "Pm-3m LuMg(100) on Pnna GeAsSe(001)", "family": "metals on semiconductors and insulators", "design": {"substrate": "GeAsSe", "film": "LuMg", "fit": 1}, "method": "One abrupt interface between two stoichiometric slabs in vacuum, at 0 K, with the film strained to the substrate. Indices are on the axes of each space group's standard setting. Each crystal was relaxed beforehand in r²SCAN+rVV10 in VASP. The learned potential PET-MAD ranked its faces and endings, and with D3 chose the arrangement, and but for magnetic metals and some other magnets set the film's thinning and inner displacements and each slab's far face, which DFT holds as they are. r²SCAN+rVV10 in our DFT code (PAW, 480 eV, dipole correction) relaxed up to 6 Å on each side of the interface, and the same atoms of each slab alone, for up to three pairs of endings. The values are those of the pair with the highest work of separation less the cost of its two cuts, which is the potential's less what the bare slabs gain in DFT. Band edges are those of the unstrained bulk crystals in HSE06, plus any spin–orbit shift from r²SCAN in VASP, lined up by the atoms' potentials in each slab's middle, and followed to the interface along any field there.", "check_against_measurements": {"summary": "The barriers were compared with published measurements on 249 pairs, whatever face was measured and with a pair's two barriers related by its measured gap, and were 0.45 eV off for electrons and 0.53 for holes (root mean square), with the largest misses on wide gaps. Their differences between two substrates under one metal beat predicting none, though for electrons only narrowly without the gaps of over 5 eV, but those between two metals on one substrate didn't: they were 0.44 eV off against 0.38, though 70% of those measured at 0.2 eV or more had the right sign. The works were compared with those of 62 pairs, mostly from liquid drops on ceramics or glass and then raised by 28% (the median by which the solid metals' calculated surface energies exceed their liquids' measured surface tensions), and were 0.76 J/m² too high on average, most of all on nitrides, SiC and diamond, and their differences were worse than predicting none (1.04 against 0.54 J/m²). The dipole is unchecked. Where two metals' barriers were calculated to differ by 0.65 eV or more, the measured difference was typically a third of that, so a ranking of metals is the calculation's, and may not hold in real contacts. The 25 electron barriers that were calculated at 0.6 eV or less, with 1.5 eV or more for holes, were 0.5 eV too low on average. About a fifth of the library was added after this comparison: most of its magnets, ordered alloys and semimetals, every crystal of over 24 atoms, and those with Pr, Nd or a noble gas. Eleven electron barriers with those metals, seven of them Cr's, were then 0.77 eV off, or 0.43 without Cr on BN, which was 2.2 eV too low. Three more were stopped unfinished.", "properties": {"electron barrier": {"bar": "missed, with an error in a change of substrate of 0.63 eV, against a bar of 0.40 and 1.31 for predicting no change", "least_change_taken_as_resolved": "0.65 eV"}, "hole barrier": {"bar": "missed, with an error in a change of substrate of 0.80 eV, against a bar of 0.40 and 1.71 for predicting no change", "least_change_taken_as_resolved": "0.8 eV"}}, "failed": {"a barrier's change between two metals on one substrate": "an error of 0.44 eV, against a bar of 0.40 and 0.38 for predicting no change", "work of separation": "an error in a change of 1.04 J/m², against a bar of 0.45 and 0.54 for predicting no change"}}, "known_limit": "Against measurements of liquid metals on crystals with a gap, this method's works of separation did worse than predicting no change. They are those of ideal, clean faces, and can be many times the measured ones, above all on diamond, SiC and nitrides. Where our DFT code holds a lanthanide's 4f shell in the core, it uses pslibrary's PAW files with an added f projector. That projector was set by agreement with VASP, so a repeat in VASP isn't wholly independent.", "warnings": ["The 4f electrons of Lu are held in the core, as for a trivalent atom, by pslibrary's PAW files with an added f projector that was set by agreement with VASP.", "Nothing tests how far the two crystals would react in time, or whether this interface could be grown. Other faces, endings or oxygen contents can give very different values."], "caution": "Some of these results are doubtful; see the notes after them.", "substrate": {"formula": "GeAsSe", "space_group": "Pnna", "lattice_lengths_A": [5.091, 10.189, 11.843], "face": "(001)", "cells_in_the_ending": 1, "outer_planes_before_relaxing": "As₂Se₂, Ge₃ at 1.6 Å, Ge at 1.8 Å", "on_the_relaxed_bare_face": "each element's outermost atom lies at a depth of 0.0 Å for Se, 0.3 Å for As and 1.5 Å for Ge", "hse06_gap_eV": 2.28, "r2scan_rvv10_gap_without_spin_orbit_coupling_eV": 1.83, "spin_orbit_coupling_included": true, "bare_ionisation_energy_eV": 6.04, "bare_electron_affinity_eV": 3.76}, "film": {"formula": "LuMg", "space_group": "Pm-3m", "lattice_lengths_A": [3.71, 3.71, 3.71], "face": "(100)", "cells_in_the_ending": 1, "outer_planes_before_relaxing": "Lu, Mg at 1.9 Å", "on_the_relaxed_bare_face": "each element's outermost atom lies at a depth of 0.0 Å for Lu and 1.9 Å for Mg", "note": "The lattice lengths are the unstrained crystal's, and the bare levels the strained film's.", "bare_work_function_eV": 3.21}, "fit": "4 cells of LuMg(100) on 1 of GeAsSe(001), with [011] along [100], in 51.9 Å² and 80 atoms; the film is strained by −2.9% and −3.0% in the plane and +3.5% along its normal", "values": {"electron_barrier_eV": 1.45, "hole_barrier_eV": 0.83, "work_of_separation_J_per_m2": 3.8, "shortest_distance_across_A": 2.6, "interface_dipole_eV": -2.0}, "standard_errors": {}, "definitions": {"electron_barrier_eV": "The substrate's conduction edge less the Fermi level.", "hole_barrier_eV": "The Fermi level less the substrate's valence edge.", "work_of_separation_J_per_m2": "The energy to part the interface into two relaxed slabs, with the film still strained.", "shortest_distance_across_A": "The shortest distance between an atom of the substrate and one of the film.", "interface_dipole_eV": "How far joining raises the film's levels against the substrate's, from where a common vacuum level puts them."}, "search": ["the learned potential PET-MAD, with D3's dispersion, relaxed 32 placings of 2 pairs of endings, and has a work of separation of 3.85 J/m² for this one", "GeAsSe ends, before relaxing and in one cell of its face, in As₂Se₂, Ge₃ at 1.6 Å, Ge at 1.8 Å", "LuMg ends, before relaxing and in one cell of its face, in Lu, Mg at 1.9 Å"], "other_endings": [], "bonding": "shortest distance across 2.60 Å (Lu–As, the film's atom first); contacts within 1.17 times their covalent radii and 0.7 Å of both atoms' shortest: Lu–As 15.4 per nm² at 2.60–2.66 Å, Lu–Se 15.4 per nm² at 2.63–2.68 Å, Mg–As 3.9 per nm² at 2.76–2.91 Å, Mg–Se 3.9 per nm² at 2.77–2.84 Å, Lu–Ge 5.8 per nm² at 2.89–3.22 Å", "structure": {"cell_A": [[5.091, 0.0, 0.0], [0.0, 10.189, 0.0], [0.0, 0.0, 50.4]], "symbols": "Se Se As As Ge Ge Ge Ge As As Se Se Se Se As As Ge Ge Ge Ge As As Se Se Se Se As As Ge Ge Ge Ge As As Se Se Se Se As As Ge Ge Ge Ge As As Se Se Mg Lu Mg Lu Mg Lu Mg Lu Mg Lu Mg Lu Mg Lu Mg Lu Mg Lu Mg Lu Mg Lu Mg Lu Mg Lu Mg Lu Mg Lu Mg Lu", "substrate_atoms": 48, "positions_from_the_learned_potential_A": [[4.74, 1.58, 7.12], [2.9, 8.61, 7.11], [0.4, 5.96, 7.39], [2.15, 4.23, 7.39], [3.82, 10.19, 8.6], [1.52, 7.64, 8.79], [1.03, 2.56, 8.79], [3.82, 5.1, 8.99], [0.41, 9.31, 10.2], [2.15, 0.88, 10.19], [4.72, 3.49, 10.47], [2.92, 6.7, 10.47], [0.36, 6.69, 13.09], [2.18, 3.5, 13.09], [4.69, 0.87, 13.33], [2.95, 9.32, 13.33], [1.27, 5.09, 14.58], [3.6, 2.55, 14.75], [4.04, 7.64, 14.75], [1.27, 0.0, 14.93], [4.69, 4.22, 16.18], [2.95, 5.97, 16.18], [0.36, 8.6, 16.42], [2.18, 1.59, 16.42], [4.73, 1.59, 19.01], [2.91, 8.6, 19.01], [0.4, 5.97, 19.25], [2.15, 4.22, 19.25], [3.82, 0.0, 20.5], [1.5, 7.64, 20.68], [1.05, 2.55, 20.68], [3.82, 5.09, 20.85], [0.4, 9.32, 22.1], [2.15, 0.87, 22.1], [4.73, 3.5, 22.34], [2.91, 6.69, 22.34], [0.52, 6.62, 25.14], [2.1, 3.49, 25.09], [4.59, 0.99, 24.85], [3.08, 9.23, 24.93], [1.17, 4.97, 26.65], [3.02, 1.84, 26.6], [4.64, 8.2, 26.7], [1.22, 10.14, 26.27], [3.62, 4.9, 28.85], [1.12, 7.52, 29.08], [3.63, 10.06, 29.11], [1.03, 2.32, 29.03], [1.07, 7.48, 43.29], [3.62, 7.48, 41.31], [1.07, 7.48, 39.4], [3.62, 7.48, 37.52], [1.07, 7.48, 35.6], [3.63, 7.46, 33.74], [1.09, 7.43, 31.8], [3.66, 7.45, 29.57], [1.07, 2.38, 43.29], [3.62, 2.39, 41.31], [1.07, 2.38, 39.4], [3.62, 2.39, 37.52], [1.07, 2.39, 35.6], [3.61, 2.41, 33.71], [1.05, 2.42, 31.83], [3.58, 2.43, 29.76], [3.62, 10.03, 43.29], [1.07, 10.03, 41.31], [3.62, 10.03, 39.4], [1.07, 10.03, 37.52], [3.62, 10.03, 35.6], [1.07, 10.02, 33.72], [3.62, 10.01, 31.88], [1.09, 10.01, 29.91], [3.62, 4.93, 43.29], [1.07, 4.93, 41.31], [3.62, 4.93, 39.4], [1.07, 4.93, 37.52], [3.62, 4.93, 35.6], [1.07, 4.93, 33.73], [3.61, 4.96, 31.73], [1.07, 4.93, 29.56]], "relaxed_positions_A": [[4.74, 1.58, 7.12], [2.9, 8.61, 7.11], [0.4, 5.96, 7.39], [2.15, 4.23, 7.39], [3.82, 10.19, 8.6], [1.52, 7.64, 8.79], [1.03, 2.56, 8.79], [3.82, 5.1, 8.99], [0.41, 9.31, 10.2], [2.15, 0.88, 10.19], [4.72, 3.49, 10.47], [2.92, 6.7, 10.47], [0.36, 6.69, 13.09], [2.18, 3.5, 13.09], [4.69, 0.87, 13.33], [2.95, 9.32, 13.33], [1.27, 5.09, 14.58], [3.6, 2.55, 14.75], [4.04, 7.64, 14.75], [1.27, 0.0, 14.93], [4.69, 4.22, 16.18], [2.95, 5.97, 16.18], [0.36, 8.6, 16.42], [2.18, 1.59, 16.42], [4.73, 1.59, 19.01], [2.91, 8.6, 19.01], [0.4, 5.97, 19.25], [2.15, 4.22, 19.25], [3.82, 0.0, 20.5], [1.5, 7.64, 20.68], [1.05, 2.55, 20.68], [3.82, 5.09, 20.85], [0.4, 9.32, 22.1], [2.15, 0.87, 22.1], [4.73, 3.5, 22.34], [2.91, 6.69, 22.34], [0.51, 6.6, 25.11], [2.09, 3.49, 25.07], [4.64, 1.04, 24.88], [3.13, 9.29, 25.0], [1.16, 4.96, 26.64], [3.06, 1.9, 26.6], [4.62, 8.13, 26.69], [1.2, 10.13, 26.34], [3.62, 4.88, 28.83], [1.13, 7.52, 29.04], [3.62, 10.04, 29.11], [1.01, 2.3, 29.01], [1.06, 7.47, 43.4], [3.61, 7.47, 41.42], [1.06, 7.47, 39.51], [3.61, 7.47, 37.64], [1.06, 7.47, 35.72], [3.62, 7.46, 33.79], [1.08, 7.41, 31.8], [3.67, 7.44, 29.55], [1.06, 2.37, 43.4], [3.61, 2.37, 41.42], [1.06, 2.37, 39.51], [3.61, 2.37, 37.64], [1.06, 2.37, 35.72], [3.6, 2.38, 33.76], [1.03, 2.43, 31.85], [3.56, 2.4, 29.74], [3.61, 10.01, 43.4], [1.06, 10.02, 41.42], [3.61, 10.01, 39.51], [1.06, 10.02, 37.64], [3.61, 10.02, 35.72], [1.06, 10.02, 33.77], [3.62, 10.0, 31.89], [1.08, 10.0, 29.94], [3.61, 4.92, 43.4], [1.06, 4.92, 41.42], [3.61, 4.92, 39.51], [1.06, 4.92, 37.64], [3.61, 4.92, 35.72], [1.06, 4.91, 33.8], [3.61, 4.94, 31.74], [1.07, 4.91, 29.52]], "largest_force_eV_per_A": 0.03}, "notes_on_the_results": {"warnings": ["The joined cell has rearranged, moving an atom of As in GeAsSe by 2.6 Å, and another search could end elsewhere.", "The crystals have begun to react or mix, and the values include that. These atoms have lost at least half of their shortest bonds to their own crystal, and are bonded to the other: 1 Ge of GeAsSe (from As to Lu), 1 Ge of GeAsSe (from Se to Lu), 1 As of GeAsSe (from Ge to Lu), 1 As of GeAsSe (from As to Lu) and 2 Se of GeAsSe (from Ge to Lu)."]}, "run_times": ["structure search with the learned potential PET-MAD and D3 (80 atoms): 197 s on 16 vCPUs (AMD EPYC).", "r²SCAN+rVV10 potentials and edges of a bulk crystal in our DFT code (24 atoms): 32 s on 16 vCPUs (Intel Xeon).", "HSE06 band edges of a bulk crystal in our DFT code (24 atoms): 33 s on 60 vCPUs (Intel Xeon).", "r²SCAN+rVV10 relaxation of a slab in our DFT code, 2 runs (32 to 80 atoms): 63 to 944 s each on 16 vCPUs (AMD EPYC).", "r²SCAN+rVV10 single point of a slab in our DFT code, 2 runs (32 to 80 atoms): 67 to 746 s each on 16 vCPUs (AMD EPYC).", "r²SCAN+rVV10 relaxation of a slab in our DFT code (48 atoms): 75 s on 16 vCPUs (AMD EPYC).", "r²SCAN+rVV10 single point of a slab in our DFT code (48 atoms): 76 s on 16 vCPUs (AMD EPYC)."]}